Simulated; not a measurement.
{"material": "Pnma GdScO₃(100) on Pnma NaMgF₃(001)", "family": "junctions of semiconductors and insulators", "design": {"substrate": "NaMgF3", "film": "GdScO3", "fit": 1}, "method": "One abrupt interface between two stoichiometric slabs in vacuum, at 0 K, with the film strained to the substrate. Indices are on the axes of each space group's standard setting. Each crystal was relaxed beforehand in r²SCAN+rVV10 in VASP. The learned potential PET-MAD ranked its faces and endings, and with D3 chose the arrangement, and but for magnetic metals and some other magnets set the film's thinning and inner displacements and each slab's far face, which DFT holds as they are. r²SCAN+rVV10 in our DFT code (PAW, 480 eV, dipole correction) relaxed up to 6 Å on each side of the interface, and the same atoms of each slab alone, for up to three pairs of endings. The values are those of the pair with the highest work of separation less the cost of its two cuts, which is the potential's less what the bare slabs gain in DFT. Band edges are those of the unstrained bulk crystals in HSE06, plus any spin–orbit shift from r²SCAN in VASP, lined up by the atoms' potentials in each slab's middle, and followed to the interface along any field there.", "check_against_measurements": {"summary": "The valence offsets were compared with published measurements on 103 pairs, whatever face was measured, and the conduction offsets on 40, many of them derived from measured gaps. They were 0.91 and 0.93 eV off (root mean square). Half of the valence offsets were within 0.38 eV, but 19 missed by over 1 eV, and the worst by 3.9 eV. Sorted afterwards, those with a face that is said to be made neutral by a partly filled plane, or with a warning of a field, did no better than predicting no change, and those with a gap of over 6 eV were about 1.2 eV off. The work and the dipole are unchecked. About a fifth of the library was added after this comparison: most of its magnets, ordered alloys and semimetals, every crystal of over 24 atoms, and those with Pr, Nd or a noble gas.", "properties": {"valence offset": {"bar": "missed, with a mean error in a change of 0.92 eV, against a bar of 0.35 and 1.76 for predicting no change", "least_change_taken_as_resolved": "0.95 eV"}, "conduction offset": {"bar": "missed, with a mean error in a change of 0.70 eV, against a bar of 0.35 and 1.42 for predicting no change", "least_change_taken_as_resolved": "0.95 eV"}}}, "known_limit": "Where our DFT code holds a lanthanide's 4f shell in the core, it uses pslibrary's PAW files with an added f projector. That projector was set by agreement with VASP, so a repeat in VASP isn't wholly independent.", "warnings": ["The 4f electrons of Gd are held in the core, as for a trivalent atom, by pslibrary's PAW files with an added f projector that was set by agreement with VASP.", "Nothing tests how far the two crystals would react in time, or whether this interface could be grown. Other faces, endings or oxygen contents can give very different values."], "substrate": {"formula": "NaMgF3", "space_group": "Pnma", "lattice_lengths_A": [5.442, 7.553, 5.269], "face": "(001)", "cells_in_the_ending": 1, "outer_planes_before_relaxing": "F₂, F at 0.5 Å, Na₂Mg₂ at 1.0 Å, F at 1.6 Å", "on_the_relaxed_bare_face": "each element's outermost atom lies at a depth of 0.0 Å for F, 0.5 Å for Na and 0.9 Å for Mg", "hse06_gap_eV": 9.61, "r2scan_rvv10_gap_without_spin_orbit_coupling_eV": 8.16, "spin_orbit_coupling_included": false, "bare_ionisation_energy_eV": 10.28, "bare_electron_affinity_eV": 0.67}, "film": {"formula": "GdScO3", "space_group": "Pnma", "lattice_lengths_A": [5.74, 7.91, 5.451], "face": "(100)", "cells_in_the_ending": 1, "outer_planes_before_relaxing": "O₂, GdO at 0.8 Å, Sc₂O at 1.2 Å, Gd at 1.5 Å", "on_the_relaxed_bare_face": "each element's outermost atom lies at a depth of 0.0 Å for O, 0.6 Å for Gd and 0.9 Å for Sc", "note": "The lattice lengths are the unstrained crystal's, and the bare levels the strained film's.", "hse06_gap_eV": 6.28, "r2scan_rvv10_gap_without_spin_orbit_coupling_eV": 5.03, "spin_orbit_coupling_included": true, "bare_ionisation_energy_eV": 7.18, "bare_electron_affinity_eV": 0.9}, "fit": "1 cell of GdScO₃(100) on 1 of NaMgF₃(001), with [001] along [100], in 41.1 Å² and 140 atoms; the film is strained by −0.2% and −4.5% in the plane and +1.7% along its normal", "values": {"valence_offset_eV": 3.62, "conduction_offset_eV": 0.29, "work_of_separation_J_per_m2": 2.19, "shortest_distance_across_A": 1.99, "interface_dipole_eV": 0.52, "alignment": "staggered (type II), with the lower conduction edge in NaMgF₃ and the higher valence edge in GdScO₃"}, "standard_errors": {}, "definitions": {"valence_offset_eV": "The film's valence edge less the substrate's.", "conduction_offset_eV": "The film's conduction edge less the substrate's.", "work_of_separation_J_per_m2": "The energy to part the interface into two relaxed slabs, with the film still strained.", "shortest_distance_across_A": "The shortest distance between an atom of the substrate and one of the film.", "interface_dipole_eV": "How far joining raises the film's levels against the substrate's, from where a common vacuum level puts them."}, "search": ["the learned potential PET-MAD, with D3's dispersion, relaxed 32 placings, and has a work of separation of 2.37 J/m² for this one", "NaMgF₃ ends, before relaxing and in one cell of its face, in F₂, F at 0.5 Å, Na₂Mg₂ at 1.0 Å, F at 1.6 Å", "GdScO₃ ends, before relaxing and in one cell of its face, in O₂, GdO at 0.8 Å, Sc₂O at 1.2 Å, Gd at 1.5 Å", "the potential has no spin, and was given Y in place of Gd"], "other_endings": [], "bonding": "shortest distance across 1.99 Å (O–Mg, the film's atom first); contacts within 1.17 times their covalent radii and 0.7 Å of both atoms' shortest: O–Mg 4.9 per nm² at 1.99 Å, Sc–F 4.9 per nm² at 2.17 Å, Gd–F 7.3 per nm² at 2.40–2.50 Å, O–Na 2.4 per nm² at 2.40 Å", "structure": {"cell_A": [[5.442, 0.0, 0.0], [0.0, 7.553, 0.0], [0.0, 0.0, 51.2]], "symbols": "F F F Na Mg Mg Na F F F F F F Na Mg Mg Na F F F F F F Na Mg Mg Na F F F F F F Na Mg Mg Na F F F F F F Na Mg Mg Na F F F F F F Na Mg Mg Na F F F F F F Na Mg Mg Na F F F O O Gd O Sc Sc O Gd O O O O Gd O Sc Sc O Gd O O O O Gd O Sc Sc O Gd O O O O Gd O Sc Sc O Gd O O O O Gd O Sc Sc O Gd O O O O Gd O Sc Sc O Gd O O O O Gd O Sc Sc O Gd O O", "substrate_atoms": 70, "positions_from_the_learned_potential_A": [[1.72, 3.71, 6.68], [1.72, 0.08, 6.67], [5.17, 5.67, 7.0], [2.77, 1.89, 7.45], [0.09, 7.49, 7.63], [0.09, 3.84, 7.63], [2.76, 5.67, 7.18], [5.14, 1.89, 7.59], [3.81, 4.05, 8.58], [3.81, 7.28, 8.58], [0.99, 4.09, 9.3], [0.99, 7.24, 9.3], [2.5, 1.89, 9.7], [5.12, 5.67, 10.22], [2.7, 0.0, 10.21], [2.7, 3.78, 10.21], [0.24, 1.89, 10.29], [2.88, 5.67, 10.7], [4.32, 3.4, 11.29], [4.32, 0.38, 11.29], [1.62, 3.4, 11.84], [1.62, 0.38, 11.84], [0.17, 5.66, 12.38], [3.02, 1.89, 12.81], [0.0, 0.0, 12.89], [0.0, 3.78, 12.89], [2.43, 5.66, 12.96], [5.27, 1.89, 13.4], [3.82, 4.16, 13.93], [3.82, 7.17, 13.93], [1.1, 4.16, 14.47], [1.1, 7.17, 14.47], [2.55, 1.89, 15.01], [5.15, 5.66, 15.45], [2.72, 0.0, 15.52], [2.72, 3.78, 15.52], [0.3, 1.89, 15.59], [2.89, 5.66, 16.03], [4.34, 3.4, 16.57], [4.34, 0.38, 16.57], [1.62, 3.4, 17.11], [1.62, 0.38, 17.11], [0.17, 5.66, 17.65], [3.02, 1.89, 18.08], [0.0, 0.0, 18.16], [0.0, 3.78, 18.16], [2.43, 5.66, 18.23], [5.27, 1.89, 18.66], [3.79, 4.06, 19.2], [3.79, 7.28, 19.19], [1.08, 4.15, 19.77], [1.08, 7.18, 19.77], [2.44, 1.89, 20.56], [5.26, 5.66, 20.88], [2.72, 7.52, 20.81], [2.72, 3.81, 20.81], [0.16, 1.89, 20.85], [3.02, 5.66, 21.2], [4.31, 3.38, 21.93], [4.31, 0.4, 21.93], [1.61, 3.84, 22.46], [1.61, 7.49, 22.46], [4.98, 5.66, 23.21], [2.72, 1.89, 23.15], [5.41, 7.51, 23.55], [5.41, 3.82, 23.55], [2.66, 5.66, 23.55], [0.41, 1.89, 23.72], [3.76, 3.22, 24.61], [3.76, 0.55, 24.61], [4.6, 0.15, 44.53], [4.6, 3.62, 44.52], [5.26, 5.66, 43.86], [2.0, 1.89, 44.18], [2.8, 3.65, 43.64], [2.8, 0.12, 43.64], [3.13, 5.66, 43.48], [5.44, 1.89, 43.46], [1.03, 7.07, 42.55], [1.03, 4.26, 42.55], [3.64, 0.46, 41.87], [3.64, 3.31, 41.86], [2.51, 5.66, 41.22], [0.66, 1.89, 41.19], [5.38, 3.75, 40.82], [5.38, 0.02, 40.82], [4.65, 5.66, 40.54], [2.72, 1.89, 40.39], [1.59, 7.06, 39.67], [1.59, 4.26, 39.67], [4.32, 0.5, 39.04], [4.32, 3.27, 39.05], [0.0, 5.66, 38.31], [1.92, 1.89, 38.24], [2.64, 3.77, 37.91], [2.64, 7.55, 37.91], [3.35, 5.66, 37.6], [5.27, 1.89, 37.52], [0.95, 7.05, 36.79], [0.95, 4.28, 36.79], [3.67, 0.5, 36.13], [3.67, 3.27, 36.13], [2.55, 5.66, 35.39], [0.63, 1.88, 35.32], [5.36, 3.77, 35.0], [5.36, 7.55, 35.0], [4.64, 5.66, 34.68], [2.72, 1.89, 34.6], [1.6, 7.05, 33.87], [1.6, 4.28, 33.87], [4.32, 0.5, 33.21], [4.32, 3.27, 33.21], [0.0, 5.66, 32.47], [1.92, 1.89, 32.4], [2.64, 3.77, 32.08], [2.64, 7.55, 32.08], [3.35, 5.66, 31.76], [5.27, 1.89, 31.68], [0.95, 7.05, 30.95], [0.95, 4.28, 30.95], [3.67, 0.48, 30.31], [3.67, 3.29, 30.31], [2.56, 5.66, 29.58], [0.63, 1.89, 29.51], [5.35, 3.78, 29.18], [5.35, 7.55, 29.18], [4.63, 5.66, 28.84], [2.74, 1.89, 28.78], [1.63, 7.07, 28.1], [1.63, 4.25, 28.1], [4.3, 0.48, 27.43], [4.3, 3.29, 27.43], [5.37, 5.66, 26.64], [2.0, 1.89, 26.61], [2.57, 3.85, 26.31], [2.57, 7.48, 26.3], [3.34, 5.66, 25.88], [5.34, 1.89, 26.01], [0.8, 7.25, 25.34], [0.8, 4.07, 25.34]], "relaxed_positions_A": [[1.72, 3.71, 6.68], [1.72, 0.08, 6.67], [5.17, 5.67, 7.0], [2.77, 1.89, 7.45], [0.09, 7.49, 7.63], [0.09, 3.84, 7.63], [2.76, 5.67, 7.18], [5.14, 1.89, 7.59], [3.81, 4.05, 8.58], [3.81, 7.28, 8.58], [0.99, 4.09, 9.3], [0.99, 7.24, 9.3], [2.5, 1.89, 9.7], [5.12, 5.67, 10.22], [2.7, 0.0, 10.21], [2.7, 3.78, 10.21], [0.24, 1.89, 10.29], [2.88, 5.67, 10.7], [4.32, 3.4, 11.29], [4.32, 0.38, 11.29], [1.62, 3.4, 11.84], [1.62, 0.38, 11.84], [0.17, 5.66, 12.38], [3.02, 1.89, 12.81], [0.0, 0.0, 12.89], [0.0, 3.78, 12.89], [2.43, 5.66, 12.96], [5.27, 1.89, 13.4], [3.82, 4.16, 13.93], [3.82, 7.17, 13.93], [1.1, 4.16, 14.47], [1.1, 7.17, 14.47], [2.55, 1.89, 15.01], [5.15, 5.66, 15.45], [2.72, 0.0, 15.52], [2.72, 3.78, 15.52], [0.3, 1.89, 15.59], [2.89, 5.66, 16.03], [4.34, 3.4, 16.57], [4.34, 0.38, 16.57], [1.62, 3.4, 17.11], [1.62, 0.38, 17.11], [0.17, 5.66, 17.65], [3.02, 1.89, 18.08], [0.0, 0.0, 18.16], [0.0, 3.78, 18.16], [2.43, 5.66, 18.23], [5.27, 1.89, 18.66], [3.77, 4.04, 19.17], [3.77, 7.29, 19.17], [1.08, 4.15, 19.75], [1.08, 7.17, 19.76], [2.43, 1.89, 20.56], [5.28, 5.66, 20.92], [2.72, 7.51, 20.81], [2.72, 3.81, 20.81], [0.17, 1.89, 20.88], [3.03, 5.66, 21.16], [4.32, 3.39, 21.91], [4.32, 0.38, 21.91], [1.6, 3.85, 22.44], [1.6, 7.48, 22.44], [4.96, 5.66, 23.2], [2.69, 1.89, 23.19], [5.41, 7.51, 23.55], [5.41, 3.82, 23.55], [2.64, 5.66, 23.6], [0.4, 1.89, 23.68], [3.77, 3.23, 24.61], [3.77, 0.54, 24.61], [4.61, 0.15, 44.6], [4.61, 3.62, 44.6], [5.27, 5.66, 43.94], [2.01, 1.89, 44.25], [2.81, 3.65, 43.72], [2.81, 0.13, 43.72], [3.15, 5.66, 43.56], [5.45, 1.89, 43.53], [1.04, 7.07, 42.62], [1.04, 4.26, 42.62], [3.65, 0.46, 41.94], [3.65, 3.31, 41.94], [2.52, 5.66, 41.29], [0.67, 1.89, 41.27], [5.39, 3.75, 40.89], [5.39, 0.02, 40.89], [4.66, 5.66, 40.61], [2.73, 1.89, 40.46], [1.6, 7.06, 39.74], [1.61, 4.26, 39.74], [4.33, 0.5, 39.12], [4.33, 3.27, 39.12], [0.01, 5.66, 38.38], [1.93, 1.89, 38.31], [2.65, 3.77, 37.99], [2.65, 7.55, 37.99], [3.36, 5.66, 37.67], [5.28, 1.89, 37.59], [0.96, 7.05, 36.86], [0.96, 4.28, 36.86], [3.68, 0.5, 36.2], [3.68, 3.27, 36.2], [2.56, 5.66, 35.47], [0.64, 1.89, 35.39], [5.37, 3.77, 35.07], [5.37, 7.55, 35.07], [4.65, 5.66, 34.75], [2.73, 1.89, 34.67], [1.61, 7.05, 33.94], [1.61, 4.28, 33.94], [4.33, 0.5, 33.28], [4.33, 3.27, 33.28], [0.01, 5.66, 32.55], [1.93, 1.89, 32.47], [2.65, 3.77, 32.15], [2.65, 7.55, 32.15], [3.36, 5.66, 31.83], [5.28, 1.89, 31.76], [0.96, 7.05, 31.02], [0.96, 4.28, 31.02], [3.68, 0.46, 30.37], [3.68, 3.31, 30.37], [2.56, 5.66, 29.64], [0.62, 1.89, 29.53], [5.36, 3.78, 29.24], [5.36, 7.55, 29.24], [4.67, 5.66, 28.91], [2.75, 1.89, 28.81], [1.62, 7.09, 28.11], [1.62, 4.23, 28.11], [4.3, 0.45, 27.47], [4.3, 3.32, 27.47], [5.39, 5.66, 26.69], [2.04, 1.89, 26.59], [2.59, 3.85, 26.32], [2.59, 7.48, 26.32], [3.34, 5.66, 25.89], [5.35, 1.89, 26.02], [0.82, 7.26, 25.32], [0.82, 4.07, 25.32]], "largest_force_eV_per_A": 0.02}, "run_times": ["structure search with the learned potential PET-MAD and D3 (140 atoms): 239 s on 16 vCPUs (AMD EPYC).", "r²SCAN+rVV10 potentials and edges of a bulk crystal in our DFT code (20 atoms): 5 s on 16 vCPUs (AMD EPYC).", "HSE06 band edges of a bulk crystal in our DFT code (20 atoms): 13 s on 16 vCPUs (AMD EPYC).", "r²SCAN+rVV10 potentials and edges of a bulk crystal in our DFT code (20 atoms): 10 s on 16 vCPUs (AMD EPYC).", "HSE06 band edges of a bulk crystal in our DFT code (20 atoms): 62 s on 60 vCPUs (AMD EPYC).", "r²SCAN+rVV10 relaxation of a slab in our DFT code, 2 runs (70 to 140 atoms): 320 to 1,328 s each on 16 vCPUs (Intel Xeon).", "r²SCAN+rVV10 single point of a slab in our DFT code, 2 runs (70 to 140 atoms): 115 to 372 s each on 16 vCPUs (Intel Xeon).", "r²SCAN+rVV10 relaxation of a slab in our DFT code (70 atoms): 60 s on 16 vCPUs (Intel Xeon).", "r²SCAN+rVV10 single point of a slab in our DFT code (70 atoms): 44 s on 16 vCPUs (Intel Xeon)."]}